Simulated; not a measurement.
{"formula": "Ca2Pt9Al16", "space_group": "Immm", "property": "plasma frequency and Fermi velocity", "method": {"name": "r²SCAN", "program": "The DFT code and BoltzTraP2 26.3.1", "known_error": "In our tests on 28 metals, its plasma frequencies missed the measured ones by 13% in the median and were mostly too high, most of all in the magnets Fe and FeSn, at 1.7 and 2.6 times the measured."}, "notes": ["BoltzTraP2 interpolated the bands from 1504 irreducible k-points. The sums over the Fermi surface are at 300 K, without spin–orbit coupling. The plasma frequency is Drude's, unscreened. All electrons are taken to have one mean free path λ, which isn't calculated. Correlations that make electrons heavier are left out."], "values": {"plasma_frequency_eV": 4.18, "rms_fermi_velocity_1e5_m_per_s": 5.87, "resistivity_times_mean_free_path_1e-16_ohm_m2": 18.3, "lowest_plasma_frequency_eV": 2.38, "highest_plasma_frequency_eV": 5.82, "resistivity_times_mean_free_path_along_best_axis_1e-16_ohm_m2": 10.6, "resistivity_times_mean_free_path_along_worst_axis_1e-16_ohm_m2": 42.3}, "structure": {"cell": {"a": 4.145, "b": 11.884, "c": 18.316}, "sites": [["Ca", "4i", 0, 0, 0.2289], ["Pt", "2a", 0, 0, 0], ["Pt", "4h", 0, 0.251, 0.5], ["Pt", "4j", 0.5, 0, 0.377], ["Pt", "8l", 0, 0.3133, 0.3408], ["Al", "4g", 0, 0.3845, 0], ["Al", "4j", 0.5, 0, 0.0871], ["Al", "8l", 0, 0.1183, 0.3921], ["Al", "8l", 0, 0.1698, 0.0805], ["Al", "8l", 0, 0.308, 0.2052]], "relaxed_in": "r²SCAN", "starting_structure": "a guess, made by putting other elements into another crystal's structure, and relaxing or resizing it with learned potentials"}, "ground_state": {"method": "r²SCAN", "program": "dft", "energy_above_hull_meV_per_atom": 6, "magnetic_order": "none"}, "notes_on_the_results": {"notes": ["The plasma frequency is 5.82 eV along a, 3.59 along b and 2.38 along c, with a root mean square of 4.18. On their own k-mesh, these sums have 0.32 states per eV and atom at the Fermi level.", "The resistivity times λ is 10.6 × 10⁻¹⁶ Ω m² along a, 21.9 along b and 42.3 along c, with a harmonic mean of 18.3."]}, "run_times": {"this_property": ["r²SCAN single point with band energies, 11 runs (27 atoms, 144 k-points): from 20 s (bands at 44 k-points) to 1.7 min (bands at 320 k-points) on 16 vCPUs (AMD EPYC), summing to 10 min.", "BoltzTraP2, band interpolation and Boltzmann transport, 5 runs (27 atoms, 13 bands): from 3 s (44 irreducible k-points) to 15 s (1,504 irreducible k-points) on 4 vCPUs (Intel Xeon), summing to 32 s.", "Together these used 2.8 vCPU-hours."]}}